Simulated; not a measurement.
{"film": "amorphous InGaZnO₄ (cooled at 3 K/ps)", "defect": "one F in place of an O", "series": "F atoms in place of O in amorphous InGaZnO₄ (cooled at 3 K/ps), from site to site", "method": "Plane-wave PAW DFT in our DFT code, at the one k-point (¼, ¼, ¼) and at the film's own fixed lattice. r²SCAN found the structures, with the middle of a smooth cutoff at 330 eV in the searches and then at 540 eV. HSE06, DD-PBE0 and HISS are single points at those structures, at 510 eV. DD-PBE0 has 1/ε∞ = 0.275 of exact exchange, by the film's calculated ε∞, and HISS is a double range-separated hybrid. An even number of electrons was relaxed without spin, and then tested for a lower magnetic state in r²SCAN, but not in the hybrids. \"HSE06, relaxed\" is no single point, but has each structure converged again in HSE06. At each charge DFT relaxed starting structures about the site. Where a first round of those gave a form of the wanted sort, with an even number of electrons, a learned potential proposed more. The lowest form of that sort was taken, which needn't be the lowest in the cell. Where hops were searched, it then settled, step by step, into any lower minimum that it reaches with its charge kept, either over less than 0.2 eV or, if that minimum is no hop away, by a way no higher than its lowest hop. The film wasn't annealed about it. At +1 it's the ion F⁻ at the chosen O's site, or within 2.5 Å of it. At −1, r²SCAN searched for a form that traps two further electrons on metals, of which one lies within 4.2 Å of that site or of the ion. Where there is none, or the level (+1/−1) lies over the conduction edge, it's a shallow donor as far as this search shows, and any such trap is at most metastable. Its starts had the ion at or beside its site, so that form and level are for an ion that has had no time to diffuse away. Parting into a neutral vacancy and a distant ion is often lower, and is estimated apart, where both were calculated. That adds the vacancy's formation energy to that of the added ion that is its cell's lowest in r²SCAN, with no interaction or barrier. Charge 0 wasn't searched, since all three traps of one electron that we tested gave it to the band in a larger cell. A hop moves the defect by over 1.5 Å, or changes which anions are bonded to each other. It keeps its charge all the way, and in r²SCAN has a barrier back of at least 0.15 eV. Ways on which the charge leaves for a band weren't aimed at, and don't count. A move of under 2.5 Å counts only if the ion both loses a metal and gains one. Changing places with an O was hardly searched. A hop may only cross the void that it's in, and leaving that can take several times as much, so the lowest doesn't show how mobile it is. Its hops were aimed at places between the film's atoms. Most leave its own site vacant, though an O may move in. Those by way of a second vacancy, which may be far lower, weren't searched. A hop's barrier is r²SCAN's highest saddle over the start, with no zero-point energy or correction for images. Where it has several, those within 0.1 eV of that one were tested too, and some lower ones, as where its prefactor is large. Its rate adds the waiting time over any of them that lengthens the wait by a quarter or more in some method. An untested one may still be the slowest. A rate is along that one way, and counts no time in any minimum but the start. A hop's end may fall further. A single hop may be undone, so these aren't the activation energies of diffusion. Climbing-image nudged elastic bands (NEBs) ran towards the likeliest neighbouring minima. A saddle was sought at each hump, and any that converged was relaxed down both sides, until saddles, or NEBs with no hump, joined the two ends, or a few rounds had run. The lowest hops found are given, with each sort of end in turn. Rates are from harmonic transition-state theory with quantum modes and no thermal expansion, times Skodje and Truhlar's tunnelling factor for a parabolic barrier. A prefactor is one saddle's rate divided by exp(−barrier/kT), so it includes the zero-point energy, which the barrier leaves out. Every method's rate has r²SCAN's prefactor, in which any other mode within 15 cm⁻¹ of zero counts as 15. The modes are the whole cell's, at the lower cutoff. Structures and charges are r²SCAN's. A way that was still unjoined after a few rounds of NEBs was dropped, unless those put it under every joined hop, in which case more were run. In, Ga and Zn count as bonded to O, F or N within 2.65, 2.35 and 2.5 Å, and to Cl within 0.35 more. Two anions are bonded within 2.1 Å, or 2.3 with Cl. A metal's count of O leaves out an added O₂. Its bond to O is broken or made if it passes that length by 0.15 Å on both sides.", "film's_making": "The film is modelled by 8 cubic, periodic and stoichiometric cells of 168 atoms, with no surface and no hydrogen of their own. A learned potential cooled each from a melt, at 3 K/ps from 1,900 to 700 K, at no pressure. r²SCAN relaxed the cells to zero pressure, though a cube keeps a shear stress of about 1 GPa, and aged them: it put a vacancy (neutral, and +2) or a proton at each O, or a hydride beside each metal atom, relaxed, undid that and relaxed again, and kept any form that was over 0.04 eV lower with no O–O or metal–metal bond. A wider search can still find lower ones. A sputtered or ALD film isn't made so, and its structure may differ.", "known_errors": "At 14 sites of seven such defects in two compositions, r²SCAN's search was repeated with about twice the starts and paths. Two, of F and Cl in an O's place, found lower starts and hadn't ended. Of the others' 14 lowest barriers, eight stayed within 0.05 eV, and six fell, by 3 to 23%, so a lower hop is often missed. Converged again in cells four times as large, in r²SCAN at the lower cutoff, 13 barriers moved by 0.06 eV (root mean square; 4% of their mean), and one of them by about 20%. Another, which moves 26 atoms, didn't converge there. At the same structures, 94 r²SCAN barriers, none of them O₂'s, differed in VASP by 0.05 eV (root mean square; 4% of their mean), and the oxide ion's by 9%. Against the RPA at the same structures, 131 barriers of F, Cl, N₂ and the oxide ion differed by 8% in r²SCAN, 4% in HSE06, 5% in DD-PBE0 and 14% in HISS (root mean squares, over their mean of 1.3 eV). These defects' prefactors weren't tested, and nor was the harmonic approximation.", "lab_check": "We know of no measured barrier or rate that is surely this defect's, so these values are unchecked.", "cell": {"atoms": "In24 Ga24 Zn24 O96", "side_Å": 12.9, "film's_density_g/cm³": 5.88}, "site": "cell 6, site 148 (InGaZn), an O that was chosen at random, apart from its cell's others", "charges": [{"charge": "+1", "start": {"it_is": "a fluoride ion", "its_anions": [{"atom": "F", "its_metals_(and_how_many_O_each_has)": "Ga at 1.92 Å (3 O), Zn at 2.08 Å (3 O), In at 2.27 Å (5 O)", "Bader_charge_e": -0.79}]}, "search": "18 relaxations at neighbouring places, 14 NEBs and 7 saddles, some of which may be the same", "hops": [{"hop": "F moves to another place", "its_move_Å": 2.06, "its_metals": {"kept": "In", "lost": "GaZn", "gained": "Ga"}, "from_its_site_at_the_start_and_the_end_Å": [0.1, 2.0], "an_O_ends_within_1_Å_of_where_it_was": true, "saddles_on_the_way": 3, "film's_change": {"furthest_move": "O by 2.16 Å", "move_over_0.5_Å": "4 O, 1 F, 2 Zn, 1 In and 1 Ga", "bonds_broken": "1 Ga–O and 3 Zn–O", "bonds_made": "2 Ga–O and 6 Zn–O"}, "saddle": {"its_unstable_mode_moves_most": "F", "its_anions": [{"atom": "F", "its_metals_(and_how_many_O_each_has)": "In at 2.11 Å (5 O)", "Bader_charge_e": -0.8}], "atoms_within_3.5_Å_of_the_moving_F_xyz": "F 0.00 0.00 0.00; In 0.23 -1.78 1.12; Ga -2.13 -0.69 -0.77; Ga 2.37 0.65 0.52; O -1.88 -1.35 1.08; O 1.45 2.23 0.37; Zn -1.81 0.49 1.98; O -1.05 -1.19 -2.23; O 2.01 -0.75 1.81; O 0.77 -2.68 -0.80; O -2.36 1.03 -1.39; O -1.44 2.27 1.20; Ga 0.24 -0.19 -3.05; O 2.93 -0.07 -1.10; O 1.20 1.28 -2.71; Ga -1.91 2.57 -0.58; Zn 1.21 2.81 -1.51; Zn 2.57 -1.92 -1.29", "imaginary_wavenumber_cm⁻¹": 111}, "end": {"it_is": "a fluoride ion", "its_anions": [{"atom": "F", "its_metals_(and_how_many_O_each_has)": "Ga at 2.02 Å (4 O), In at 2.13 Å (4 O)", "Bader_charge_e": -0.8}]}, "end_over_the_start_eV": {"r²SCAN": 1.42, "HSE06": 1.48, "DD-PBE0": 1.49, "HISS": 1.6}, "barrier_eV": {"r²SCAN": 1.67, "HSE06": 1.82, "DD-PBE0": 1.87, "HISS": 2.12, "HSE06, relaxed": 1.82}, "barrier's_range_across_methods": {"eV": 0.44, "percent_of_their_mean": 24}, "zero-point_change_eV": -0.12, "other_saddles_that_slow_it": [{"over_r²SCAN's_highest_eV": {"r²SCAN": -0.1, "HSE06": -0.19, "DD-PBE0": -0.22, "HISS": -0.34}, "imaginary_wavenumber_cm⁻¹": 81, "zero-point_change_eV": -0.06, "prefactor_THz": {"100 °C": 110.0, "250 °C": 92.0, "400 °C": 84.0}}], "rates": {"100 °C": {"prefactor_THz": 5600.0, "log10_of_the_rate_per_second": {"r²SCAN": -7.3, "HSE06": -8.9, "DD-PBE0": -9.5, "HISS": -12.9, "HSE06, relaxed": -8.9}, "range_in_decades": 5.5}, "250 °C": {"prefactor_THz": 3500.0, "log10_of_the_rate_per_second": {"r²SCAN": -1.3, "HSE06": -2.2, "DD-PBE0": -2.5, "HISS": -4.9, "HSE06, relaxed": -2.2}, "range_in_decades": 3.6}, "400 °C": {"prefactor_THz": 2800.0, "log10_of_the_rate_per_second": {"r²SCAN": 2.1, "HSE06": 1.5, "DD-PBE0": 1.2, "HISS": -0.4, "HSE06, relaxed": 1.5}, "range_in_decades": 2.5}}, "notes": ["At the end, relaxing in HSE06 led to another structure, with a move of 0.6 Å, so that has no value.", "Its prefactor is unusually large, as the modes are much softer at the saddle. The harmonic rate may be too high.", "Its rates count the other saddle given too, while the barrier and the prefactor beside them are those of r²SCAN's highest alone. A height over it is from single points at both saddles, as the search left them, with spin tested only at a narrow gap. Relaxed HSE06 takes HSE06's."]}], "barriers_of_the_other_hops_that_were_found,_in_r²SCAN_at_the_lower_cutoff_eV": [3.21, 3.6]}], "note_on_the_runs": "A run of rough relaxations has up to four, with the time of all and the steps of the longest.", "run_times": ["rough r²SCAN relaxations of a search, in our DFT code, 5 runs (168 atoms): 451 to 3,643 s each on 4 vCPUs (AMD EPYC, Intel Xeon).", "rough r²SCAN bands, with their saddles and descents, in our DFT code, 14 runs (168 atoms): 438 to 16,476 s each on 4 vCPUs (AMD EPYC, Intel Xeon).", "r²SCAN saddle search and single point, in our DFT code (168 atoms): 448 s on 8 vCPUs (Intel Xeon).", "single points in HSE06, DD-PBE0, HISS, with the search for lower states, in our DFT code, 2 runs (168 atoms): 64 to 85 s each on one H100.", "HSE06 saddle search and single point, in our DFT code (168 atoms): 39 s on one H100.", "r²SCAN relaxation and single point, in our DFT code (168 atoms): 514 s on 8 vCPUs (Intel Xeon).", "HSE06 relaxation and single point, in our DFT code (168 atoms): 25 s on one H100.", "the whole cell's rough r²SCAN force constants, by finite differences, in our DFT code, 3 runs (168 atoms): 208 to 223 s each on one H100.", "single points in r²SCAN, HSE06, DD-PBE0, HISS, with the search for lower states, in our DFT code, 2 runs (168 atoms): 45 to 58 s each on one H100."]}